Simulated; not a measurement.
{"material": "Pm-3n Nb₃Te(111) on P-3m1 HfSe₂(0001)", "family": "metals on semiconductors and insulators", "design": {"substrate": "HfSe2", "film": "Nb3Te", "fit": 1}, "method": "One abrupt interface between two stoichiometric slabs in vacuum, at 0 K, with the film strained to the substrate. Indices are on the axes of each space group's standard setting. Each crystal was relaxed beforehand in r²SCAN+rVV10 in VASP. The learned potential PET-MAD ranked its faces and endings, and with D3 chose the arrangement, and but for magnetic metals and some other magnets set the film's thinning and inner displacements and each slab's far face, which DFT holds as they are. r²SCAN+rVV10 in our DFT code (PAW, 480 eV, dipole correction) relaxed up to 6 Å on each side of the interface, and the same atoms of each slab alone, for up to three pairs of endings. The values are those of the pair with the highest work of separation less the cost of its two cuts, which is the potential's less what the bare slabs gain in DFT. Band edges are those of the unstrained bulk crystals in HSE06, plus any spin–orbit shift from r²SCAN in VASP, lined up by the atoms' potentials in each slab's middle, and followed to the interface along any field there.", "check_against_measurements": {"summary": "The barriers were compared with published measurements on 249 pairs, whatever face was measured and with a pair's two barriers related by its measured gap, and were 0.45 eV off for electrons and 0.53 for holes (root mean square), with the largest misses on wide gaps. Their differences between two substrates under one metal beat predicting none, though for electrons only narrowly without the gaps of over 5 eV, but those between two metals on one substrate didn't: they were 0.44 eV off against 0.38, though 70% of those measured at 0.2 eV or more had the right sign. The works were compared with those of 62 pairs, mostly from liquid drops on ceramics or glass and then raised by 28% (the median by which the solid metals' calculated surface energies exceed their liquids' measured surface tensions), and were 0.76 J/m² too high on average, most of all on nitrides, SiC and diamond, and their differences were worse than predicting none (1.04 against 0.54 J/m²). The dipole is unchecked. Where two metals' barriers were calculated to differ by 0.65 eV or more, the measured difference was typically a third of that, so a ranking of metals is the calculation's, and may not hold in real contacts. The 25 electron barriers that were calculated at 0.6 eV or less, with 1.5 eV or more for holes, were 0.5 eV too low on average. About a fifth of the library was added after this comparison: most of its magnets, ordered alloys and semimetals, every crystal of over 24 atoms, and those with Pr, Nd or a noble gas. Eleven electron barriers with those metals, seven of them Cr's, were then 0.77 eV off, or 0.43 without Cr on BN, which was 2.2 eV too low. Three more were stopped unfinished.", "properties": {"electron barrier": {"bar": "missed, with an error in a change of substrate of 0.63 eV, against a bar of 0.40 and 1.31 for predicting no change", "least_change_taken_as_resolved": "0.65 eV"}, "hole barrier": {"bar": "missed, with an error in a change of substrate of 0.80 eV, against a bar of 0.40 and 1.71 for predicting no change", "least_change_taken_as_resolved": "0.8 eV"}}, "failed": {"a barrier's change between two metals on one substrate": "an error of 0.44 eV, against a bar of 0.40 and 0.38 for predicting no change", "work of separation": "an error in a change of 1.04 J/m², against a bar of 0.45 and 0.54 for predicting no change"}}, "known_limit": "Against measurements of liquid metals on crystals with a gap, this method's works of separation did worse than predicting no change. They are those of ideal, clean faces, and can be many times the measured ones, above all on diamond, SiC and nitrides.", "warnings": ["Nothing tests how far the two crystals would react in time, or whether this interface could be grown. Other faces, endings or oxygen contents can give very different values."], "caution": "Some of these results are doubtful; see the notes after them.", "substrate": {"formula": "HfSe2", "space_group": "P-3m1", "lattice_lengths_A": [3.755, 3.755, 6.19], "face": "(0001)", "cells_in_the_ending": 1, "outer_planes_before_relaxing": "Se, Hf at 1.6 Å", "on_the_relaxed_bare_face": "each element's outermost atom lies at a depth of 0.0 Å for Se and 1.6 Å for Hf", "hse06_gap_eV": 1.0, "r2scan_rvv10_gap_without_spin_orbit_coupling_eV": 0.78, "spin_orbit_coupling_included": true, "bare_ionisation_energy_eV": 5.87, "bare_electron_affinity_eV": 4.87}, "film": {"formula": "Nb3Te", "space_group": "Pm-3n", "lattice_lengths_A": [5.254, 5.254, 5.254], "face": "(111)", "cells_in_the_ending": 1, "outer_planes_before_relaxing": "Nb₃, Te at 0.8 Å, Nb₃ at 1.5 Å, Te at 2.3 Å", "on_the_relaxed_bare_face": "each element's outermost atom lies at a depth of 0.0 Å for Nb and 0.4 Å for Te", "note": "The lattice lengths are the unstrained crystal's, and the bare levels the strained film's.", "bare_work_function_eV": 3.61}, "fit": "1 cell of Nb₃Te(111) on 4 of HfSe₂(0001), with [01-1] along [11-20], in 48.8 Å² and 80 atoms; the film is strained by +1.1% and +1.1% in the plane and −0.7% along its normal", "values": {"electron_barrier_eV": 0.17, "hole_barrier_eV": 0.83, "work_of_separation_J_per_m2": 1.54, "shortest_distance_across_A": 2.63, "interface_dipole_eV": -1.42}, "standard_errors": {"electron_barrier_eV": 0.2, "hole_barrier_eV": 0.2, "interface_dipole_eV": 0.2}, "definitions": {"electron_barrier_eV": "The substrate's conduction edge less the Fermi level.", "hole_barrier_eV": "The Fermi level less the substrate's valence edge.", "work_of_separation_J_per_m2": "The energy to part the interface into two relaxed slabs, with the film still strained.", "shortest_distance_across_A": "The shortest distance between an atom of the substrate and one of the film.", "interface_dipole_eV": "How far joining raises the film's levels against the substrate's, from where a common vacuum level puts them.", "standard_errors": "Rough allowances for tied endings, a field in a slab, charge in r²SCAN's bands or a semimetal's gap on the k-mesh. They aren't statistical, and leave out the method's own error."}, "search": ["the learned potential PET-MAD, with D3's dispersion, relaxed 32 placings of 2 pairs of endings, and has a work of separation of 1.72 J/m² for this one", "HfSe₂ ends, before relaxing and in one cell of its face, in Se, Hf at 1.6 Å", "Nb₃Te ends, before relaxing and in one cell of its face, in Nb₃, Te at 0.8 Å, Nb₃ at 1.5 Å, Te at 2.3 Å"], "other_endings": ["in the same DFT with Nb₃Te ending in Te, Nb₃ at 0.8 Å, Te at 1.5 Å, Nb₃ at 2.3 Å, which ranks 0.92 J/m² behind: electron barrier 0.16 eV, hole barrier 0.84 eV, dipole −1.19 eV and work of separation 0.64 J/m², with a bare work function of 3.83 eV for Nb₃Te and Te–Se nearest across (its joined cell's furthest atom, of Te, moved 0.36 Å; less sure, for charge in r²SCAN's own bands)"], "bonding": "shortest distance across 2.63 Å (Nb–Se, the film's atom first); contacts within 1.17 times their covalent radii and 0.7 Å of both atoms' shortest: Nb–Se 12.3 per nm² at 2.63–2.73 Å", "structure": {"cell_A": [[7.51, 0.0, 0.0], [-3.755, 6.503, 0.0], [0.0, 0.0, 48.0]], "symbols": "Se Hf Se Se Hf Se Se Hf Se Se Hf Se Se Hf Se Se Hf Se Se Hf Se Se Hf Se Se Hf Se Se Hf Se Se Hf Se Se Hf Se Se Hf Se Se Hf Se Se Hf Se Se Hf Se Te Nb Nb Nb Te Nb Nb Nb Te Nb Nb Nb Te Nb Nb Nb Te Nb Nb Nb Te Nb Nb Nb Te Nb Nb Nb Te Nb Nb Nb", "substrate_atoms": 48, "positions_from_the_learned_potential_A": [[1.87, 1.08, 6.69], [3.75, 6.5, 8.24], [-0.0, 2.17, 9.79], [1.88, 1.08, 12.9], [0.0, 0.0, 14.45], [-0.0, 2.17, 16.01], [1.88, 1.08, 19.09], [0.0, 0.0, 20.64], [-0.0, 2.17, 22.2], [1.89, 1.09, 25.18], [0.13, 0.0, 26.79], [-0.12, 2.17, 28.41], [-0.0, 4.33, 6.69], [5.63, 3.25, 8.24], [-1.88, 5.42, 9.79], [-0.0, 4.34, 12.9], [-1.88, 3.25, 14.45], [-1.88, 5.42, 16.01], [-0.0, 4.34, 19.09], [-1.88, 3.25, 20.64], [-1.88, 5.42, 22.2], [0.03, 4.4, 25.26], [-1.87, 3.26, 26.63], [-1.8, 5.32, 28.42], [5.63, 1.08, 6.69], [-0.0, 6.5, 8.24], [3.75, 2.17, 9.79], [5.63, 1.08, 12.9], [3.75, 0.0, 14.45], [3.75, 2.17, 16.01], [5.63, 1.08, 19.09], [3.75, 0.0, 20.64], [3.75, 2.17, 22.2], [5.68, 1.04, 25.26], [3.71, 0.11, 26.79], [3.82, 2.28, 28.41], [3.75, 4.33, 6.69], [1.87, 3.25, 8.24], [1.88, 5.42, 9.79], [3.75, 4.34, 12.9], [1.88, 3.25, 14.45], [1.88, 5.42, 16.01], [3.75, 4.34, 19.09], [1.88, 3.25, 20.64], [1.88, 5.42, 22.2], [3.7, 4.33, 25.26], [1.82, 3.15, 26.79], [1.89, 5.42, 28.29], [1.87, 5.42, 41.31], [3.92, 3.17, 40.41], [-0.96, 1.83, 40.41], [-1.11, 4.78, 40.41], [1.87, 1.09, 39.97], [3.81, 5.33, 39.06], [4.74, 0.65, 39.06], [0.82, 3.8, 39.06], [5.63, 3.26, 38.15], [0.01, 1.1, 37.61], [-0.96, 5.97, 37.61], [2.81, 2.7, 37.61], [1.87, 5.42, 36.83], [0.02, 3.25, 36.06], [-2.83, 4.91, 36.06], [4.67, 1.61, 36.06], [1.87, 1.09, 35.32], [-0.03, 5.43, 34.57], [2.82, 3.78, 34.57], [6.58, 0.57, 34.57], [5.63, 3.26, 33.78], [3.78, 1.11, 33.09], [0.9, 2.74, 33.08], [-2.82, 5.93, 33.08], [1.87, 5.43, 32.4], [3.75, 3.35, 31.51], [6.49, 1.59, 31.51], [-0.86, 4.85, 31.51], [1.88, 1.1, 30.99], [3.71, 5.68, 30.17], [4.5, 0.38, 30.17], [1.17, 3.72, 30.17]], "relaxed_positions_A": [[1.87, 1.08, 6.69], [3.75, 6.5, 8.24], [-0.0, 2.17, 9.79], [1.88, 1.08, 12.9], [0.0, 0.0, 14.45], [0.0, 2.17, 16.01], [1.88, 1.08, 19.09], [0.0, 0.0, 20.64], [0.0, 2.17, 22.2], [1.88, 1.09, 25.16], [0.1, 0.02, 26.77], [-0.08, 2.18, 28.39], [-0.0, 4.33, 6.69], [5.63, 3.25, 8.24], [-1.88, 5.42, 9.79], [0.0, 4.34, 12.9], [-1.88, 3.25, 14.45], [-1.88, 5.42, 16.01], [0.0, 4.34, 19.09], [-1.88, 3.25, 20.64], [-1.88, 5.42, 22.2], [0.02, 4.37, 25.23], [-1.87, 3.26, 26.64], [-1.84, 5.35, 28.39], [5.63, 1.08, 6.69], [-0.0, 6.5, 8.24], [3.75, 2.17, 9.79], [5.63, 1.08, 12.9], [3.75, 0.0, 14.45], [3.75, 2.17, 16.01], [5.63, 1.08, 19.09], [3.75, 0.0, 20.64], [3.75, 2.17, 22.2], [5.64, 1.05, 25.23], [3.69, 0.08, 26.78], [3.8, 2.24, 28.39], [3.75, 4.33, 6.69], [1.87, 3.25, 8.24], [1.88, 5.42, 9.79], [3.75, 4.34, 12.9], [1.88, 3.25, 14.45], [1.88, 5.42, 16.01], [3.75, 4.34, 19.09], [1.88, 3.25, 20.64], [1.88, 5.42, 22.2], [3.72, 4.35, 25.23], [1.85, 3.17, 26.77], [1.88, 5.42, 28.33], [1.88, 5.42, 41.39], [3.92, 3.17, 40.49], [-0.96, 1.83, 40.49], [-1.1, 4.78, 40.49], [1.87, 1.09, 40.04], [3.81, 5.33, 39.13], [4.75, 0.65, 39.14], [0.82, 3.8, 39.13], [5.63, 3.26, 38.22], [0.01, 1.1, 37.69], [-0.96, 5.97, 37.69], [2.82, 2.7, 37.69], [1.87, 5.43, 36.91], [0.02, 3.25, 36.13], [-2.83, 4.91, 36.14], [4.67, 1.61, 36.14], [1.88, 1.09, 35.4], [-0.0, 5.43, 34.65], [2.81, 3.79, 34.65], [6.58, 0.55, 34.65], [5.63, 3.26, 33.86], [3.8, 1.12, 33.14], [0.89, 2.73, 33.14], [-2.81, 5.91, 33.15], [1.87, 5.42, 32.47], [3.75, 3.35, 31.59], [6.5, 1.58, 31.59], [-0.86, 4.84, 31.59], [1.88, 1.09, 31.05], [3.68, 5.68, 30.23], [4.5, 0.34, 30.22], [1.2, 3.74, 30.23]], "largest_force_eV_per_A": 0.014}, "notes_on_the_results": {"warnings": ["The Fermi level has reached r²SCAN's own conduction band, whose carriers hold it back, so the barriers are less sure. The edges are read just behind the relaxed atoms."]}, "run_times": ["structure search with the learned potential PET-MAD and D3 (80 atoms): 151 s on 16 vCPUs (AMD EPYC).", "r²SCAN+rVV10 potentials and edges of a bulk crystal in our DFT code (3 atoms): 3 s on 16 vCPUs (AMD EPYC).", "HSE06 band edges of a bulk crystal in our DFT code (3 atoms): 6 s on 16 vCPUs (AMD EPYC).", "r²SCAN+rVV10 relaxation of a slab in our DFT code, 5 runs (32 to 80 atoms): 64 to 402 s each on 16 vCPUs (Intel Xeon).", "r²SCAN+rVV10 single point of a slab in our DFT code, 5 runs (32 to 80 atoms): 35 to 384 s each on 16 vCPUs (AMD EPYC, Intel Xeon)."]}